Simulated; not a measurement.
{"property": "how strain changes a point defect's energies", "host": "rock-salt MgO", "formula": "MgO", "defect": "a vacancy of O", "symbol": "v_O", "method": "Plane-wave PAW DFT, in a supercell of 160 sites with one k-point away from Γ, Gaussian smearing of 0.01 eV and no symmetry, at 0 K and without vibrations, dispersion or spin–orbit coupling. Each charge starts from its own lowest site, structure and spin, which a search of many sites, rebonded shapes and random moves had found in r²SCAN and HSE06, without strain and with an older build. HSE06 relaxed the atoms to 0.005 eV/Å without strain, and to 0.01 at each strain of the series. DD-r²SCAN and r²SCAN each moved the atoms again, without strain. Each method has its own lattice and elastic constants, and its cutoff's middle is 510 eV in HSE06, 570 eV in DD-r²SCAN and 570 eV in r²SCAN. DD-r²SCAN is a dielectric-dependent global hybrid on r²SCAN, whose 33.3% of exact exchange is the inverse of r²SCAN's optical permittivity. G₀W₀ gives only the slope of the host's gap, on r²SCAN's orbitals and lattice and among 6×6×6 k-points. Each relaxed cell was searched for lower electronic states, with an open shell's net spin held. A strained one starts from the unstrained structure and magnetic order, so another form may come lower under strain. Dipoles come from the stress less the perfect supercell's, averaged over the defect's own symmetry. Charged formation energies have Kumagai and Oba's correction, with r²SCAN's static permittivity and its slope in the strain. Their dipoles take the band edge's own slope, in place of the program's estimated offset.", "known_error": "Against measurements, and as a share of their mean size, HSE06 missed the volumes of 12 dopants in Si, Ge, GaAs and diamond by 20% on average, the pressure shifts of 16 levels in Si, Ge, GaAs and InP by 19%, and the traceless dipoles of 6 defects in Si and diamond by 26%, with every clear sign right. Most of those levels' shifts are largely the band's own. No other host was checked, and so no oxide or nitride.", "definitions": "Strain and stress are positive in tension. The conventional cell's a lies along x and its b in the plane of x and y, and tensors are listed as xx, yy, zz, yz, xz and xy. The elastic dipole is minus the formation energy's slope in the strain, with the atoms' chemical potentials fixed. The relaxation volume is that energy's slope in the pressure, where 1 Å³ is 6.24 meV/GPa. It's the crystal's change of volume at a fixed number of sites. An atom's listed neighbours are only its nearest, and may leave out bonds that are over about a tenth longer. So these volumes and the series leave out the new site that a vacancy's atom may take elsewhere, which its formation volume and enthalpy would include. A charged defect's values depend on where its electrons go, and have the Fermi level tied to the valence band's top unless they name the conduction band. Where a strain splits either edge, dipoles and slopes take its mean, while the series takes the highest valence state and the lowest conduction one. Under biaxial strain the crystal is a film on the named plane with a free face, and under uniaxial stress a bar along the named direction with free sides, both by linear elasticity.", "notes": ["All the methods share a supercell and k-point that needn't have the host's symmetry. Where an unpaired electron has nearly equal orbitals to choose from, that can pick one or turn the dipole."], "host_crystal": {"space_group": "Fm-3m", "a_b_c_Å": {"HSE06": [4.202, 4.202, 4.202], "DD-r²SCAN": [4.166, 4.166, 4.166], "r²SCAN": [4.204, 4.204, 4.204]}, "volume_per_atom_Å3": {"HSE06": 9.27, "DD-r²SCAN": 9.04, "r²SCAN": 9.29}, "bulk_modulus_GPa": {"HSE06": 167, "DD-r²SCAN": 181, "r²SCAN": 167}, "elastic_constants_in_HSE06_GPa": {"C11": 306, "C12": 97, "C44": 155}, "band_gap_eV": {"HSE06": 6.55, "DD-r²SCAN": 8.94, "r²SCAN": 5.69}, "gap_under_pressure_meV_per_GPa": {"HSE06": 64.5, "DD-r²SCAN": 64.7, "r²SCAN": 61.2, "G₀W₀": 73.0}, "dipole_to_add_per_unit_charge_for_the_conduction_band_in_HSE06_eV": [10.8, 10.8, 10.8, 0.0, 0.0, 0.0]}, "states": [{"charge": 2, "net_spin_μB": 0, "structure_in_HSE06": {"point_group_within_0.1_Å": "m-3m", "in_words": "A site of O, which in the perfect crystal has 6 neighbours at a mean 2.10 Å, is empty, with 6 Mg at 2.30 Å from its middle.", "nearest_atoms_Å": ["Mg 2.30 0.00 0.00", "Mg -2.30 0.00 0.00", "Mg 0.00 0.00 2.30", "Mg 0.00 0.00 -2.30", "Mg 0.00 -2.30 0.00", "Mg 0.00 2.30 0.00"]}, "elastic_dipole_eV": {"HSE06": [6.4, 6.4, 6.4, 0.0, 0.0, 0.0], "DD-r²SCAN": [6.7, 6.7, 6.7, 0.0, 0.0, 0.0], "r²SCAN": [6.7, 6.7, 6.7, 0.0, 0.0, 0.0]}, "relaxation_volume_Å3": {"HSE06": 6.2, "DD-r²SCAN": 5.9, "r²SCAN": 6.5}, "relaxation_volume_with_the_Fermi_level_at_the_conduction_band_Å3": {"HSE06": 26.8, "DD-r²SCAN": 26.6, "r²SCAN": 26.1}, "slopes_of_the_formation_energy": {"meV_per_%_of_biaxial_strain": {"(0 0 1)": {"HSE06": -87, "DD-r²SCAN": -93, "r²SCAN": -93}}, "meV_per_%_of_strain_under_uniaxial_stress": {"[1 1 0]": {"HSE06": -42, "DD-r²SCAN": -44, "r²SCAN": -44}}}}, {"charge": 1, "net_spin_μB": 1, "structure_in_HSE06": {"point_group_within_0.04_Å": "m-3m", "in_words": "A site of O, which in the perfect crystal has 6 neighbours at a mean 2.10 Å, is empty, with 6 Mg at 2.21 Å from its middle. The largest moments, in μB, are 0.11 on Mg, 0.11 on Mg, 0.11 on Mg and 0.11 on Mg.", "nearest_atoms_Å": ["Mg 2.21 0.00 0.00", "Mg -2.21 0.00 0.00", "Mg 0.00 2.21 0.00", "Mg 0.00 0.00 2.21", "Mg 0.00 0.00 -2.21", "Mg 0.00 -2.21 0.00"]}, "elastic_dipole_eV": {"HSE06": [2.7, 2.7, 2.7, 0.0, 0.0, 0.0], "DD-r²SCAN": [2.7, 2.7, 2.7, 0.0, 0.0, 0.0], "r²SCAN": [2.8, 2.8, 2.8, 0.0, 0.0, 0.0]}, "relaxation_volume_Å3": {"HSE06": 2.6, "DD-r²SCAN": 2.4, "r²SCAN": 2.7}, "relaxation_volume_with_the_Fermi_level_at_the_conduction_band_Å3": {"HSE06": 12.9, "DD-r²SCAN": 12.8, "r²SCAN": 12.5}, "slopes_of_the_formation_energy": {"meV_per_%_of_biaxial_strain": {"(0 0 1)": {"HSE06": -36, "DD-r²SCAN": -38, "r²SCAN": -39}}, "meV_per_%_of_strain_under_uniaxial_stress": {"[1 1 0]": {"HSE06": -17, "DD-r²SCAN": -18, "r²SCAN": -18}}}}, {"charge": 0, "net_spin_μB": 0, "structure_in_HSE06": {"point_group_within_0.1_Å": "m-3m", "in_words": "A site of O, which in the perfect crystal has 6 neighbours at a mean 2.10 Å, is empty, with 6 Mg at 2.12 Å from its middle.", "nearest_atoms_Å": ["Mg 0.00 -2.12 0.00", "Mg 2.12 0.00 0.00", "Mg 0.00 2.12 0.00", "Mg -2.12 0.00 0.00", "Mg 0.00 0.00 2.12", "Mg 0.00 0.00 -2.12"]}, "elastic_dipole_eV": {"HSE06": [2.3, 2.3, 2.3, 0.0, 0.0, 0.0], "DD-r²SCAN": [2.4, 2.4, 2.4, 0.0, 0.0, 0.0], "r²SCAN": [2.3, 2.3, 2.3, 0.0, 0.0, 0.0]}, "relaxation_volume_Å3": {"HSE06": 2.2, "DD-r²SCAN": 2.1, "r²SCAN": 2.2}, "slopes_of_the_formation_energy": {"meV_per_%_of_biaxial_strain": {"(0 0 1)": {"HSE06": -31, "DD-r²SCAN": -33, "r²SCAN": -32}}, "meV_per_%_of_strain_under_uniaxial_stress": {"[1 1 0]": {"HSE06": -15, "DD-r²SCAN": -15, "r²SCAN": -15}}}}], "levels": [{"transition": "(+2/+1)", "above_the_valence_band_eV": {"HSE06": 2.57, "DD-r²SCAN": 3.56, "r²SCAN": 1.78}, "growth_of_its_distance_from_the_valence_band_meV_per_GPa": {"HSE06": -23, "DD-r²SCAN": -22, "r²SCAN": -24}, "growth_of_its_distance_from_the_conduction_band_meV_per_GPa": {"HSE06": 87, "DD-r²SCAN": 86, "r²SCAN": 85}}, {"transition": "(+1/0)", "above_the_valence_band_eV": {"HSE06": 3.78, "DD-r²SCAN": 5.02, "r²SCAN": 3.1}, "growth_of_its_distance_from_the_valence_band_meV_per_GPa": {"HSE06": -2, "DD-r²SCAN": -2, "r²SCAN": -3}, "growth_of_its_distance_from_the_conduction_band_meV_per_GPa": {"HSE06": 67, "DD-r²SCAN": 67, "r²SCAN": 64}}], "agreement_of_the_methods": "Each of the defect's volumes and slopes has 3 methods. Of the 14 that aren't close to zero, they agree on every sign, and their range is a median 6% of the largest size. They agree on the order of the charges' volumes.", "series_in_HSE06": {"hydrostatic_pressure": {"volume_change_%": [-1.5, 0.0, 1.5], "pressure_GPa": [2.59, 0.0, -2.42], "band_gap_eV": [6.718, 6.554, 6.395], "charge_+2": {"change_in_formation_energy_meV": [94, 0, -96], "the_same_at_the_conduction_band_meV": [421, 0, -415], "mean_distance_from_an_empty_site_of_O_to_its_neighbours_Å": [2.286, 2.301, 2.317]}, "charge_+1": {"change_in_formation_energy_meV": [38, 0, -41], "the_same_at_the_conduction_band_meV": [202, 0, -200], "mean_distance_from_an_empty_site_of_O_to_its_neighbours_Å": [2.193, 2.208, 2.224]}, "charge_0": {"change_in_formation_energy_meV": [32, 0, -36], "mean_distance_from_an_empty_site_of_O_to_its_neighbours_Å": [2.102, 2.117, 2.131]}, "(+2/+1)_above_the_valence_band_eV": [2.517, 2.573, 2.628], "(+1/0)_above_the_valence_band_eV": [3.772, 3.777, 3.782]}, "biaxial_strain_on_(0 0 1)": {"strain_%": [-2.0, -1.0, 0.0, 1.0, 2.0], "stress_GPa": [-7.76, -3.63, 0.0, 3.2, 6.02], "volume_change_per_unit_strain": 1.36, "band_gap_eV": [6.792, 6.671, 6.554, 6.392, 6.232], "rise_of_the_valence_top_beyond_its_mean_slope_meV": [51, 29, 0, 15, 28], "charge_+2": {"change_in_formation_energy_meV": [263, 140, 0, -60, -128], "the_same_at_the_conduction_band_meV": [738, 373, 0, -384, -773], "mean_distance_from_an_empty_site_of_O_to_its_neighbours_Å": [2.273, 2.287, 2.301, 2.316, 2.33]}, "charge_+1": {"change_in_formation_energy_meV": [110, 61, 0, -24, -54], "the_same_at_the_conduction_band_meV": [348, 178, 0, -186, -377], "mean_distance_from_an_empty_site_of_O_to_its_neighbours_Å": [2.181, 2.194, 2.208, 2.222, 2.237]}, "charge_0": {"change_in_formation_energy_meV": [44, 27, 0, -36, -80], "mean_distance_from_an_empty_site_of_O_to_its_neighbours_Å": [2.091, 2.104, 2.117, 2.13, 2.143]}, "(+2/+1)_above_the_valence_band_eV": [2.42, 2.494, 2.573, 2.609, 2.647], "(+1/0)_above_the_valence_band_eV": [3.711, 3.743, 3.777, 3.766, 3.752]}, "uniaxial_stress_along_[1 1 0]": {"strain_%": [-1.0, 0.0, 1.0], "stress_GPa": [-3.36, 0.0, 3.15], "volume_change_per_unit_strain": 0.65, "band_gap_eV": [6.59, 6.554, 6.438], "rise_of_the_valence_top_beyond_its_mean_slope_meV": [33, 0, 45], "charge_+2": {"change_in_formation_energy_meV": [103, 0, 46], "the_same_at_the_conduction_band_meV": [174, 0, -186], "mean_distance_from_an_empty_site_of_O_to_its_neighbours_Å": [2.294, 2.301, 2.308]}, "charge_+1": {"change_in_formation_energy_meV": [48, 0, 26], "the_same_at_the_conduction_band_meV": [83, 0, -90], "mean_distance_from_an_empty_site_of_O_to_its_neighbours_Å": [2.202, 2.208, 2.215]}, "charge_0": {"change_in_formation_energy_meV": [13, 0, -16], "mean_distance_from_an_empty_site_of_O_to_its_neighbours_Å": [2.11, 2.117, 2.123]}, "(+2/+1)_above_the_valence_band_eV": [2.518, 2.573, 2.553], "(+1/0)_above_the_valence_band_eV": [3.743, 3.777, 3.735]}}, "run_times": ["HSE06 relaxation and search for lower states of the perfect supercell, in the DFT code (160 atoms): 27 s on one H100.", "HSE06 relaxation and search for lower states, in the DFT code, 3 runs (159 atoms): 23 to 29 s each on one H200.", "HSE06 relaxations and searches for lower states under strain of the perfect supercell, in the DFT code (160 atoms): 40 s on one H100.", "HSE06 relaxations and searches for lower states under strain of the perfect supercell, in the DFT code, 2 runs (160 atoms): 38 to 82 s each on one H200.", "HSE06 relaxations and searches for lower states under strain, in the DFT code, 3 runs (159 atoms): 136 to 152 s each on one H200.", "DD-r²SCAN relaxation and search for lower states of the perfect supercell, in the DFT code (160 atoms): 33 s on one H200.", "DD-r²SCAN relaxation and search for lower states, in the DFT code, 3 runs (159 atoms): 34 to 35 s each on one H200.", "r²SCAN relaxation and search for lower states of the perfect supercell, in the DFT code (160 atoms): 104 s on 8 vCPUs (AMD EPYC).", "r²SCAN relaxation and search for lower states, in the DFT code, 3 runs (159 atoms): 83 to 207 s each on 8 vCPUs (AMD EPYC)."]}